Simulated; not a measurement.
{"property": "segregation of a dopant, solute or vacancy to a planar fault", "host": "GaAs", "host_structure": "zinc-blende", "fault": "antiphase boundary on (1 1 0)", "guest": "Sb on a site of Ga, neutral", "series": ["Guests on sites of Ga at the antiphase boundary on (1 1 0) in zinc-blende GaAs"], "definition": "A segregation energy is that of the cell with the guest at a site, less that with it at the reference, 9.1 Å from the fault's middle. A negative one means that the fault binds the guest. The two elements change places across the boundary, so that as built like atoms bond, as many of each. As the clean fault relaxed, its two sides moved 0.3 Å sideways from the ideal structure's. The record is for this charge alone, which needn't be the stable one.", "method": "r²SCAN in VASP 6.6.1, with plane waves and PAW, in a fixed periodic cell of 216 sites, in which the faults lie 18 Å apart and the guest 11.3 Å from its images. The learned potential PET-MAD, which knows no charge, relaxed 20 starts, with the guest or its neighbours pushed off each site. r²SCAN relaxed every atom, from each ideal site, and from six pushes of the guest or a neighbour, shaken and without symmetry. It took the PAW files As, Ga and Sb_GW, and our own optimiser moved the atoms. Any Bader charges are critic2's, on VASP's grid, and any moments are within the PAW spheres. The plane waves had a cutoff of 350 eV, with Gaussian smearing of 0.01 eV, and energies are taken to zero width. The k-mesh was 2×2×1, shifted off Γ. Each final structure was run with and without spin, unless it had closed shells and a gap of over 0.4 eV, and the lower state kept. HSE06 and PBEsol repeated the main sites as single points on r²SCAN's structures, at 350 and 350 eV. The structures were scaled by 1.002 for PBEsol, which brings the pure host to that functional's own volume. HSE06 began from r²SCAN's spin, at the one k-point (¼, ¼, ¼) and with a coarser grid for the orbitals, and its energies add r²SCAN's change from those to its own mesh and grid. There is no spin–orbit coupling, and no vibration or temperature. Neighbours are listed out to 3.00 Å, or to 1.22 times the nearest one's distance if that is more. The clean fault's and the perfect crystal's values are from smaller cells, with their own meshes and cutoffs.", "known_errors": "No segregation energy has been checked against a measurement. Wider or longer cells moved ten guests' energies by 0.003 eV (3%) on average, and at most by 0.019. A search with about three times the starts, and harder shakes, changed one of 32 cases drawn at random by over 0.01 eV: an interstitial H, by 0.08. None of those guests had a lone pair. Any checks and tests that are quoted were made in another program, our DFT code, on like cells. On 33 cases in semiconductors, the two programs' segregation energies differed on average by 0.005 eV (2%) in r²SCAN and 0.004 (2%) in HSE06, and at most by 0.04 of 1.5 eV.", "doubts": ["Some of these results are doubtful; see the notes after them."], "segregation_energy_on_the_site_nearest_the_fault's_middle_eV": {"r2SCAN": -0.495, "HSE06": -0.588, "PBEsol": -0.48}, "agreement": "The methods agree on the sign. They span 0.108, or 21% of their mean size.", "sites": [{"height_ang": -0.95, "segregation_energy_eV": {"r2SCAN": -0.495, "HSE06": -0.588, "PBEsol": -0.48}, "r2SCAN": {"without_the_guest": {"neighbours_ang": "1 Ga at 2.415, 1 As at 2.460, 2 As at 2.480"}, "neighbours_ang": "1 As at 2.639, 1 As at 2.669, 1 Ga at 2.674", "move_off_the_site_ang": 0.36, "bader_charge_e": 0.3, "gap_on_a_mesh_that_misses_the_band_edges_eV": 1.1}}, {"height_ang": -3.02, "segregation_energy_eV": {"r2SCAN": -0.301, "HSE06": -0.298, "PBEsol": -0.275}, "r2SCAN": {"without_the_guest": {"neighbours_ang": "2 As at 2.452, 1 As at 2.465, 1 As at 2.487"}, "neighbours_ang": "3 As at 2.714, 1 As at 2.853", "move_off_the_site_ang": 0.07, "bader_charge_e": 0.6, "gap_on_a_mesh_that_misses_the_band_edges_eV": 0.7}}, {"height_ang": -5.05, "segregation_energy_eV": {"r2SCAN": -0.01}, "r2SCAN": {"without_the_guest": {"neighbours_ang": "1 As at 2.446, 1 As at 2.451, 2 As at 2.456"}, "neighbours_ang": "2 As at 2.733, 1 As at 2.753, 1 As at 2.758", "move_off_the_site_ang": 0.04, "bader_charge_e": 0.6, "gap_on_a_mesh_that_misses_the_band_edges_eV": 0.55}}, {"height_ang": -7.03, "segregation_energy_eV": {"r2SCAN": -0.173}, "r2SCAN": {"without_the_guest": {"neighbours_ang": "2 As at 2.455, 2 As at 2.462"}, "neighbours_ang": "2 As at 2.707, 1 As at 2.749, 1 As at 2.824", "move_off_the_site_ang": 0.13, "bader_charge_e": 0.6, "gap_on_a_mesh_that_misses_the_band_edges_eV": 0.72}}, {"height_ang": 9.05, "role": "the reference", "stands_at_eV": 0.0, "r2SCAN": {"without_the_guest": {"neighbours_ang": "4 As at 2.454"}, "neighbours_ang": "2 As at 2.733, 2 As at 2.756", "move_off_the_site_ang": 0.03, "bader_charge_e": 0.6, "gap_on_a_mesh_that_misses_the_band_edges_eV": 0.57}}], "relaxation_volume_at_the_reference_from_the_cell's_pressure_r2SCAN_ang3": 20.9, "clean_fault_r2SCAN": {"energy_mJ_per_m2": 497, "expansion_along_the_normal_ang": 0.044, "volume_for_each_site_ang3": 22.86}, "perfect_crystal_r2SCAN": {"space_group": "F-43m (216)", "unstrained_cell_to_which_the_indices_refer": {"a_ang": 5.672, "b_ang": 5.672, "c_ang": 5.672, "alpha": 90.0, "beta": 90.0, "gamma": 90.0}, "bulk_modulus_at_fixed_shape_and_sites_GPa": 74, "unstrained_gap_on_its_own_denser_mesh_eV": 0.98}, "structures_r2SCAN": {"about": "The atoms are those nearest the guest, in Å from it, with z along the fault's normal.", "cell_ang": [[0.0, 11.344, 0.0], [-12.032, 0.0, 0.0], [0.0, 0.0, 36.183]], "at_a_height_of_-0.95_ang": ["Sb 0.000 0.000 0.000", "As -0.345 -1.576 -2.088", "As -2.348 1.269 -0.020", "Ga -0.335 -1.763 1.983", "As 2.695 2.011 0.065", "As 1.647 2.553 2.188", "Ga 3.744 -0.189 0.075", "Ga 1.737 2.813 -2.028", "Ga 1.725 -2.919 -2.016", "As -2.325 2.521 2.084", "Ga -0.296 -0.073 -4.044", "As -0.314 -0.430 4.053", "Ga -2.295 2.792 -2.017", "As 1.705 -3.166 2.063", "Ga -2.370 -2.953 -2.004", "Ga -4.277 -0.255 0.085", "Ga -0.327 3.986 1.982", "As -2.331 -3.189 2.078", "As 3.697 -1.471 -2.026", "Ga 3.700 -1.691 1.962", "Ga 1.696 0.978 4.075"], "at_the_reference": ["Sb 0.000 0.000 0.000", "As 2.193 -1.631 -0.002", "As -2.192 -1.631 -0.002", "As 0.000 1.559 -2.272", "As 0.001 1.562 2.272", "Ga -4.034 -0.031 -0.001", "Ga 4.035 -0.030 -0.001", "Ga -2.041 2.862 2.062", "Ga 2.043 2.862 2.062", "Ga 2.042 2.861 -2.066", "Ga -2.042 2.861 -2.065", "Ga 0.001 -0.037 4.096", "Ga 0.000 -0.037 -4.099", "Ga 2.032 -2.928 2.061", "Ga -2.031 -2.929 2.061", "Ga 2.032 -2.928 -2.065", "Ga -2.032 -2.928 -2.065"]}, "notes_on_the_results": {"doubts": ["The two farthest sites differ by 0.173 eV, or 35% of the largest energy near the fault, so the reference is that uncertain."]}, "run_times": ["r²SCAN relaxation of the perfect crystal, in VASP (2 atoms): 119 s on 16 vCPUs (AMD EPYC).", "a search of a boundary's structures on the learned potential PET-MAD (36 atoms): 44 s on 16 vCPUs (AMD EPYC).", "r²SCAN relaxation of a fault, with single points of it and of the perfect crystal, in VASP (36 atoms): 2,932 s on 32 vCPUs (AMD EPYC).", "a search of a guest's sites and forms on the learned potential PET-MAD (216 atoms): 197 s on 16 vCPUs (AMD EPYC).", "r²SCAN runs of the wide cell without a guest, in VASP, 2 runs (216 atoms): 438 to 3,442 s each on 32 vCPUs (AMD EPYC, Intel Xeon).", "r²SCAN relaxation and single point of a guest at one site, in VASP, 35 runs (216 atoms): 2,656 to 10,250 s each on 32 vCPUs (AMD EPYC, Intel Xeon).", "HSE06 single points on r²SCAN's structures, in VASP, 3 runs (216 atoms): 3,727 to 4,591 s each on 32 vCPUs (AMD EPYC).", "PBEsol search for the perfect crystal's volume, in VASP (2 atoms): 22 s on 16 vCPUs (Intel Xeon).", "PBEsol single points on r²SCAN's structures, in VASP, 3 runs (216 atoms): 236 to 356 s each on 32 vCPUs (AMD EPYC)."]}